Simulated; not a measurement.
{"formula": "MgRuAl4", "space_group": "Pmma", "property": "Bader charges", "method": {"name": "r²SCAN, with Bader's analysis of the density", "program": "our DFT code", "known_error": "In our tests on over 100 crystals, our DFT code's and VASP's mean charges of an element differed by 0.01 e in the median, and by about 0.3 e at most, in perchlorates, where our DFT code's match a calculation with all the electrons."}, "notes": ["Sites are numbered by element in the order of the structure's list, and are given only where an element's atoms differ by 0.05 e or more.", "A Bader charge is not an oxidation state: in a salt it's usually smaller, and in an alloy it also counts how the atoms share the space.", "Our own script averages the atoms' charges, and gives any maximum of the density on a bond between two like atoms of a non-metal or metalloid to those atoms.", "Electrons between the atoms, as in an electride, count as an atom's unless the density has a maximum there."], "caution": "The crystal's structure or ground state is in some doubt; see the notes after the results.", "values": {"mean_charges_e": {"Mg": 1.55, "Ru": -4.35, "Al": 0.7}, "charges_of_unlike_sites_e": {"Al1": 1.4, "Al2": 0.39, "Al3": 0.51}, "mean_basin_volumes_Å3": {"Mg": 6.4, "Ru": 34.2, "Al": 14.3}}, "structure": {"cell": {"a": 8.551, "b": 3.156, "c": 7.252}, "sites": [["Mg", "2e", 0.25, 0, 0.4419], ["Ru", "2e", 0.25, 0, 0.8219], ["Al", "2a", 0, 0, 0], ["Al", "2f", 0.25, 0.5, 0.0991], ["Al", "4j", 0.0421, 0.5, 0.6854]], "relaxed_in": "r²SCAN", "starting_structure": "a guess, made by putting other elements into a known structure and scaling its cell"}, "ground_state": {"method": "r²SCAN", "program": "our DFT code", "energy_above_hull_meV_per_atom": 56, "magnetic_order": "none"}, "notes_on_the_results": {"notes": ["The remaining notes are on the crystal's structure and ground state.", "The crystal's relaxation moved far from the starting structure."]}, "run_times": {"this_property": ["Our DFT code, r²SCAN single point with Bader charges (12 atoms, 440 k-points): 43 s on 4 vCPUs (AMD EPYC)."]}}